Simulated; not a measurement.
{"formula": "RaIr4S8", "space_group": "C2/m", "property": "effective masses", "method": {"name": "r²SCAN without spin–orbit coupling or phonons, as the bare bands' conductivity masses, averaged over each edge's carriers at 300 K", "program": "The DFT code and BoltzTraP2 26.3.1", "known_error": "In our tests against HSE06 with spin–orbit coupling, r²SCAN's mean masses were 8% off for the electrons of 12 semiconductors and 13% off for the holes of nine, which were mostly too light."}, "notes": ["A carrier's mass is the harmonic mean over directions.", "The distance to the next band is the least at one k-point, among the states within 0.1 eV of the edge.", "Spin–orbit coupling on its heavy atoms can change the masses markedly.", "Coordinates of k are in the reciprocal axes of the conventional cell.", "The remaining notes are on the crystal's structure and ground state.", "Nearly all the compounds of Ra from which the hull is built are copies of like elements' compounds, so a missing competing phase is likelier than usual."], "caution": "Some of these results are doubtful; see the notes after them.", "values": {"electron_mass_mₑ": 1.8, "electron_masses_by_direction_mₑ": {"at 17° from c": 1.5, "along b": 1.7, "at 17° from the normal to the bc plane": 2.6}, "electron_density_of_states_mass_mₑ": 2.4, "effective_density_of_conduction_states_at_300_K_per_cm3": 9.1e+19, "conduction_bottom_at": "Γ", "distance_to_the_next_conduction_band_eV": 0.66, "hole_mass_mₑ": 2.9, "hole_masses_by_direction_mₑ": {"at 14° from c": 2.4, "at 14° from the normal to the bc plane": 2.9, "along b": 3.5}, "hole_density_of_states_mass_mₑ": 3.8, "effective_density_of_valence_states_at_300_K_per_cm3": 1.9e+20, "valence_top_at": "zone-boundary point k = (0, 0, 0.5)", "distance_to_the_next_valence_band_eV": 0.18}, "structure": {"cell": {"a": 15.448, "b": 3.649, "c": 11.074, "beta": 128.69}, "sites": [["Ra", "2a", 0, 0, 0], ["Ir", "4i", 0.133, 0, 0.4675], ["Ir", "4i", 0.3359, 0, 0.1825], ["S", "4i", 0.0476, 0, 0.758], ["S", "4i", 0.2937, 0, 0.9308], ["S", "4i", 0.3342, 0, 0.6473], ["S", "4i", 0.3936, 0, 0.4278]], "relaxed_in": "r²SCAN", "starting_structure": "a guess, made by putting other elements into another crystal's structure, with its cell estimated from like compounds, by learned potentials and a fit to DFT's volumes"}, "ground_state": {"method": "r²SCAN", "program": "dft", "energy_above_hull_meV_per_atom": 0, "magnetic_order": "none"}, "notes_on_the_results": {"notes": ["With spin–orbit coupling the conduction bottom is at a point near k = (0.17, 0, −0.08), so the electrons' masses may differ from these.", "The remaining notes are on the crystal's structure and ground state.", "At its size, the gap in r²SCAN is typically 20 to 40% too narrow, by our tests, and can be under half the real one."]}, "run_times": {"this_property": ["r²SCAN single point with band energies, 5 runs (13 atoms, 48 k-points): from 6 s (bands at 69 k-points) to 29 s (bands at 233 k-points) on 16 vCPUs, summing to 93 s.", "r²SCAN single point with band energies (13 atoms, 48 k-points, bands at 1 k-point): 13 s on 4 vCPUs (Intel Xeon).", "BoltzTraP2, band interpolation and Boltzmann transport (13 atoms, 4 bands, 552 irreducible k-points): 5 s on 4 vCPUs (AMD EPYC).", "Together these used 26 vCPU-minutes."]}}